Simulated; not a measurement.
{"formula": "Ba2GdO3Br", "space_group": "P4/nmm", "property": "effective masses", "method": {"name": "r²SCAN without spin–orbit coupling or phonons, as the bare bands' conductivity masses, averaged over each edge's carriers at 300 K", "program": "The DFT code and BoltzTraP2 26.3.1", "known_error": "We have no test on magnets, whose masses depend strongly on the functional."}, "notes": ["A carrier's mass is the harmonic mean over directions.", "The distance to the next band is the least at one k-point, among the states within 0.1 eV of the edge.", "Spin–orbit coupling on its heavy atoms can change the masses markedly.", "The moments are held in their order, which a real crystal may have lost at 300 K. Another order, even of nearly the same energy, can halve or double a heavy mass.", "The remaining notes are on the crystal's structure and ground state.", "The gap in r²SCAN is typically 20 to 30% too narrow, by our tests.", "r²SCAN can choose the wrong magnetic order, or give one to a crystal that really has none."], "structure": {"origin_choice": 2, "cell": {"a": 4.468, "c": 15.28}, "sites": [["Ba", "2c", 0.25, 0.25, 0.0924], ["Ba", "2c", 0.25, 0.25, 0.3426], ["Gd", "2c", 0.25, 0.25, 0.7883], ["O", "2c", 0.25, 0.25, 0.9307], ["O", "4f", 0.75, 0.25, 0.2348], ["Br", "2c", 0.25, 0.25, 0.5758]], "relaxed_in": "r²SCAN", "starting_structure": "a guess, made by putting other elements into another crystal's structure, and relaxing or resizing it with learned potentials"}, "values": {"electron_mass_mₑ": 0.8, "electron_masses_by_direction_mₑ": {"in the ab plane": 0.56, "along c": 6.8}, "electron_density_of_states_mass_mₑ": 0.94, "effective_density_of_conduction_states_at_300_K_per_cm3": 2.3e+19, "distance_to_the_next_conduction_band_of_its_spin_eV": 0.35, "hole_mass_mₑ": 2.1, "hole_masses_by_direction_mₑ": {"in the ab plane": 1.4, "along c": 44}, "hole_density_of_states_mass_mₑ": 4.3, "effective_density_of_valence_states_at_300_K_per_cm3": 2.2e+20, "distance_to_the_next_valence_band_of_its_spin_eV": 0.0}, "ground_state": {"method": "r²SCAN", "program": "dft", "energy_above_hull_meV_per_atom": 5, "magnetic_order": "antiferromagnetic"}, "notes_on_the_results": {"notes": ["The magnetic cell is twice as large as the crystal's primitive cell. That folds the bands, so the next band can be the same one, brought from another wavevector."]}, "run_times": {"this_property": ["r²SCAN single point with band energies, 6 runs (28 atoms, 72 k-points, spin-polarised): from 82 s (bands at 27 k-points) to 4.5 min (bands at 320 k-points) on 16 vCPUs (Intel Xeon), summing to 19 min.", "BoltzTraP2, band interpolation and Boltzmann transport (28 atoms, 16 bands, 455 irreducible k-points): 11 s on 4 vCPUs (Intel Xeon).", "Together these used 5.0 vCPU-hours."]}}